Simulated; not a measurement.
{"material": "Cmc2₁ Si₂N₂O(100) on F-43m ZnTe(110)", "family": "junctions of semiconductors and insulators", "design": {"substrate": "ZnTe", "film": "Si2N2O", "fit": 1}, "method": "One abrupt interface between two stoichiometric slabs in vacuum, at 0 K, with the film strained to the substrate. Indices are on the axes of each space group's standard setting. Each crystal was relaxed beforehand in r²SCAN+rVV10 in VASP. The learned potential PET-MAD ranked its faces and endings, and with D3 chose the arrangement, and but for magnetic metals and some other magnets set the film's thinning and inner displacements and each slab's far face, which DFT holds as they are. r²SCAN+rVV10 in our DFT code (PAW, 480 eV, dipole correction) relaxed up to 6 Å on each side of the interface, and the same atoms of each slab alone, for up to three pairs of endings. The values are those of the pair with the highest work of separation less the cost of its two cuts, which is the potential's less what the bare slabs gain in DFT. Band edges are those of the unstrained bulk crystals in HSE06, plus any spin–orbit shift from r²SCAN in VASP, lined up by the atoms' potentials in each slab's middle, and followed to the interface along any field there.", "check_against_measurements": {"summary": "The valence offsets were compared with published measurements on 103 pairs, whatever face was measured, and the conduction offsets on 40, many of them derived from measured gaps. They were 0.91 and 0.93 eV off (root mean square). Half of the valence offsets were within 0.38 eV, but 19 missed by over 1 eV, and the worst by 3.9 eV. Sorted afterwards, those with a face that is said to be made neutral by a partly filled plane, or with a warning of a field, did no better than predicting no change, and those with a gap of over 6 eV were about 1.2 eV off. The work and the dipole are unchecked. About a fifth of the library was added after this comparison: most of its magnets, ordered alloys and semimetals, every crystal of over 24 atoms, and those with Pr, Nd or a noble gas.", "properties": {"valence offset": {"bar": "missed, with a mean error in a change of 0.92 eV, against a bar of 0.35 and 1.76 for predicting no change", "least_change_taken_as_resolved": "0.95 eV"}, "conduction offset": {"bar": "missed, with a mean error in a change of 0.70 eV, against a bar of 0.35 and 1.42 for predicting no change", "least_change_taken_as_resolved": "0.95 eV"}}}, "known_limit": "Our DFT code often warns that a k-mesh, which is shifted off Γ, lacks the crystal's symmetry. For 107 bulk crystals with that warning, the HSE06 gaps were within 0.1 eV of VASP's. Its effect on the slabs is untested.", "warnings": ["Nothing tests how far the two crystals would react in time, or whether this interface could be grown. Other faces, endings or oxygen contents can give very different values."], "caution": "Some of these results are doubtful; see the notes after them.", "substrate": {"formula": "ZnTe", "space_group": "F-43m", "lattice_lengths_A": [6.085, 6.085, 6.085], "face": "(110)", "cells_in_the_ending": 1, "outer_planes_before_relaxing": "ZnTe, ZnTe at 2.2 Å", "on_the_relaxed_bare_face": "each element's outermost atom lies at a depth of 0.0 Å for Te and 0.7 Å for Zn", "hse06_gap_eV": 2.03, "r2scan_rvv10_gap_without_spin_orbit_coupling_eV": 1.83, "spin_orbit_coupling_included": true, "bare_ionisation_energy_eV": 5.37, "bare_electron_affinity_eV": 3.34}, "film": {"formula": "Si2N2O", "space_group": "Cmc2_1", "lattice_lengths_A": [8.874, 5.489, 4.849], "face": "(100)", "cells_in_the_ending": 1, "outer_planes_before_relaxing": "O, Si₂ at 1.6 Å, N₂ at 1.9 Å, N₂ at 2.5 Å (the cut goes through a plane of O₂, and leaves it partly filled, with O)", "on_the_relaxed_bare_face": "each element's outermost atom lies at a depth of 0.0 Å for O, 1.2 Å for Si and 1.4 Å for N", "note": "The lattice lengths are the unstrained crystal's, and the bare levels the strained film's.", "hse06_gap_eV": 6.65, "r2scan_rvv10_gap_without_spin_orbit_coupling_eV": 5.54, "spin_orbit_coupling_included": false, "bare_ionisation_energy_eV": 8.01, "bare_electron_affinity_eV": 1.36}, "fit": "4 cells of Si₂N₂O(100) on 4 of ZnTe(110), with [01-1] along [1-1-2], in 104.7 Å² and 272 atoms; the film is strained by +2.6% and −4.1% in the plane and +0.1% along its normal", "values": {"valence_offset_eV": -1.89, "conduction_offset_eV": 2.73, "work_of_separation_J_per_m2": 0.9, "shortest_distance_across_A": 1.84, "interface_dipole_eV": 0.75, "alignment": "straddling (type I), with the lower conduction edge in ZnTe and the higher valence edge in ZnTe"}, "standard_errors": {}, "definitions": {"valence_offset_eV": "The film's valence edge less the substrate's.", "conduction_offset_eV": "The film's conduction edge less the substrate's.", "work_of_separation_J_per_m2": "The energy to part the interface into two relaxed slabs, with the film still strained.", "shortest_distance_across_A": "The shortest distance between an atom of the substrate and one of the film.", "interface_dipole_eV": "How far joining raises the film's levels against the substrate's, from where a common vacuum level puts them."}, "search": ["the learned potential PET-MAD, with D3's dispersion, relaxed 32 placings, and has a work of separation of 1.08 J/m² for this one", "ZnTe ends, before relaxing and in one cell of its face, in ZnTe, ZnTe at 2.2 Å", "Si₂N₂O ends, before relaxing and in one cell of its face, in O, Si₂ at 1.6 Å, N₂ at 1.9 Å, N₂ at 2.5 Å (the cut goes through a plane of O₂, and leaves it partly filled, with O)"], "other_endings": [], "bonding": "shortest distance across 1.84 Å (O–Zn, the film's atom first); contacts within 1.17 times their covalent radii and 0.7 Å of both atoms' shortest: O–Zn 2.9 per nm² at 1.84–1.88 Å, O–Te 1.0 per nm² at 1.98 Å, Si–Zn 1.0 per nm² at 2.41 Å, Si–Te 2.9 per nm² at 2.60–2.70 Å", "structure": {"cell_A": [[4.303, 6.085, 0.0], [-12.909, 6.085, 0.0], [0.0, 0.0, 56.0]], "symbols": "Zn Te Zn Te Zn Te Zn Te Zn Te Zn Te Zn Te Zn Te Zn Te Zn Te Zn Te Zn Te Zn Te Zn Te Zn Te Zn Te Zn Te Zn Te Zn Te Zn Te Zn Te Zn Te Zn Te Zn Te Zn Te Zn Te Zn Te Zn Te Zn Te Zn Te Zn Te Zn Te Zn Te Zn Te Zn Te Zn Te O Si Si N N N N Si Si O O Si Si N N N N Si Si O O Si Si N N N N Si Si O O Si Si N N N N Si Si O O Si Si N N N N Si Si O O Si Si N N N N Si Si O O Si Si N N N N Si Si O O Si Si N N N N Si Si O O Si Si N N N N Si Si O O Si Si N N N N Si Si O O Si Si N N N N Si Si O O Si Si N N N N Si Si O O Si Si N N N N Si Si O O Si Si N N N N Si Si O O Si Si N N N N Si Si O O Si Si N N N N Si Si O O Si Si N N N N Si Si O O Si Si N N N N Si Si O O Si Si N N N N Si Si O O Si Si N N N N Si Si O", "substrate_atoms": 72, "positions_from_the_learned_potential_A": [[-8.61, 5.62, 8.34], [-6.46, 10.49, 7.62], [-6.46, 9.14, 9.88], [-8.61, 7.61, 9.98], [-8.61, 12.16, 12.13], [-6.45, 10.63, 12.09], [-6.45, 9.13, 14.25], [-8.61, 7.61, 14.25], [-8.61, 6.09, 16.4], [-6.45, 10.65, 16.4], [-6.45, 9.13, 18.55], [-8.61, 7.61, 18.55], [-8.7, 5.91, 20.54], [-6.54, 10.54, 20.82], [-6.61, 8.92, 23.0], [-8.75, 7.46, 22.61], [-8.36, 6.01, 24.64], [-7.29, 9.7, 25.42], [-4.31, 5.62, 8.34], [-6.46, 4.4, 7.62], [-6.46, 3.06, 9.88], [-4.31, 7.61, 9.98], [-8.61, 6.07, 12.13], [-6.45, 4.55, 12.09], [-2.15, 9.13, 14.25], [-4.3, 7.61, 14.25], [-4.3, 6.09, 16.4], [-6.45, 4.56, 16.4], [-2.15, 9.13, 18.55], [-4.3, 7.61, 18.55], [-4.31, 6.04, 20.64], [-6.48, 4.54, 20.72], [-2.25, 9.01, 22.83], [-4.38, 7.52, 22.76], [-4.22, 5.93, 24.83], [-6.43, 4.34, 25.12], [-8.61, 11.7, 8.34], [2.15, 4.4, 7.62], [2.15, 3.06, 9.88], [-0.0, 1.53, 9.98], [0.0, 6.07, 12.13], [2.15, 4.55, 12.09], [2.15, 3.04, 14.25], [0.0, 1.52, 14.25], [0.0, 0.0, 16.4], [2.15, 4.56, 16.4], [2.15, 3.04, 18.55], [-0.0, 1.52, 18.55], [0.03, 0.06, 20.77], [2.18, 4.61, 20.67], [2.11, 3.05, 22.77], [0.08, 1.47, 23.05], [-12.84, 6.11, 25.45], [2.12, 4.94, 24.59], [-0.01, 5.62, 8.34], [-2.15, 4.4, 7.62], [-2.15, 3.06, 9.88], [-0.0, 7.61, 9.98], [-4.3, 6.07, 12.13], [-2.15, 4.55, 12.09], [-2.15, 3.04, 14.25], [-0.0, 7.61, 14.25], [0.0, 6.09, 16.4], [-2.15, 4.56, 16.4], [-2.15, 3.04, 18.55], [-0.0, 7.61, 18.55], [0.07, 6.16, 20.71], [-2.06, 4.63, 20.74], [-1.9, 3.2, 22.96], [0.13, 7.92, 22.67], [0.33, 6.92, 25.05], [-1.7, 5.15, 25.07], [-5.27, 9.08, 48.38], [-4.48, 4.78, 46.92], [-6.62, 6.69, 46.34], [-5.02, 6.35, 46.33], [-6.94, 8.29, 46.3], [-4.28, 9.06, 45.71], [-7.75, 5.61, 45.79], [-4.04, 7.43, 45.4], [-7.28, 4.02, 45.39], [-7.93, 8.43, 43.83], [-4.25, 7.04, 43.83], [-7.24, 4.06, 42.26], [-4.02, 7.42, 42.27], [-7.74, 5.64, 41.9], [-4.24, 9.06, 41.9], [-6.93, 8.3, 41.31], [-5.05, 6.4, 41.31], [-6.71, 6.66, 40.95], [-4.55, 4.82, 40.95], [-5.25, 9.19, 39.39], [-6.98, 6.3, 39.39], [-4.55, 4.82, 37.82], [-6.71, 6.66, 37.82], [-5.05, 6.4, 37.46], [-6.93, 8.3, 37.46], [-4.24, 9.06, 36.87], [-7.74, 5.64, 36.87], [-4.02, 7.42, 36.51], [-7.24, 4.06, 36.51], [-7.94, 8.43, 34.94], [-4.29, 7.06, 34.94], [-7.24, 4.06, 33.38], [-4.02, 7.42, 33.38], [-7.74, 5.64, 33.02], [-4.24, 9.06, 33.02], [-6.93, 8.3, 32.42], [-5.05, 6.4, 32.43], [-6.71, 6.66, 32.06], [-4.55, 4.82, 32.06], [-5.24, 9.22, 30.49], [-6.98, 6.33, 30.5], [-4.52, 4.81, 28.95], [-6.66, 6.7, 28.95], [-5.0, 6.41, 28.64], [-6.88, 8.34, 28.55], [-4.17, 9.1, 28.01], [-7.7, 5.69, 28.0], [-4.03, 7.43, 27.6], [-7.21, 4.11, 27.67], [-4.44, 7.26, 26.1], [1.18, 6.04, 48.38], [-10.93, 7.82, 46.92], [-0.17, 3.65, 46.34], [1.44, 3.31, 46.33], [-0.49, 5.25, 46.3], [2.17, 6.02, 45.71], [-1.3, 2.57, 45.79], [2.42, 4.39, 45.4], [-0.82, 0.97, 45.39], [-1.48, 5.39, 43.83], [2.2, 4.0, 43.83], [-0.78, 1.02, 42.26], [2.43, 4.37, 42.27], [-1.28, 2.6, 41.9], [2.21, 6.02, 41.9], [-0.48, 5.26, 41.31], [1.4, 3.36, 41.31], [-0.26, 3.61, 40.95], [-11.0, 7.86, 40.95], [1.21, 6.15, 39.39], [-0.52, 3.25, 39.39], [-11.0, 7.86, 37.82], [-0.26, 3.61, 37.82], [1.4, 3.36, 37.46], [-0.48, 5.26, 37.46], [2.21, 6.02, 36.87], [-1.29, 2.6, 36.87], [2.43, 4.37, 36.51], [-0.78, 1.02, 36.51], [-1.48, 5.39, 34.94], [2.17, 4.01, 34.94], [-0.78, 1.02, 33.38], [2.43, 4.37, 33.38], [-1.28, 2.6, 33.02], [2.21, 6.02, 33.02], [-0.48, 5.26, 32.42], [1.4, 3.36, 32.43], [-0.26, 3.61, 32.06], [-11.0, 7.86, 32.06], [1.19, 6.08, 30.51], [-0.58, 3.27, 30.5], [-10.95, 7.89, 28.98], [-0.27, 3.57, 28.93], [1.42, 3.39, 28.73], [-0.48, 5.23, 28.52], [2.21, 6.04, 27.98], [-1.26, 2.57, 27.9], [2.42, 4.37, 27.73], [-0.71, 0.98, 27.54], [2.02, 3.82, 26.24], [-4.2, 4.52, 48.38], [0.9, 6.3, 46.92], [-1.24, 8.22, 46.34], [0.36, 7.88, 46.33], [-5.87, 3.73, 46.3], [-3.21, 4.5, 45.71], [-2.37, 7.13, 45.79], [-2.96, 2.86, 45.4], [-1.9, 5.54, 45.39], [-6.86, 3.87, 43.83], [-3.18, 2.47, 43.83], [-1.86, 5.58, 42.26], [-2.94, 2.85, 42.27], [-2.36, 7.16, 41.9], [-3.17, 4.5, 41.9], [-5.86, 3.74, 41.31], [0.33, 7.92, 41.31], [-1.33, 8.18, 40.95], [0.83, 6.34, 40.95], [-4.17, 4.63, 39.39], [-1.6, 7.82, 39.39], [0.83, 6.34, 37.82], [-1.33, 8.18, 37.82], [0.33, 7.92, 37.46], [-5.86, 3.74, 37.46], [-3.17, 4.5, 36.87], [-2.36, 7.16, 36.87], [-2.94, 2.85, 36.51], [-1.86, 5.58, 36.51], [-6.86, 3.86, 34.94], [-3.21, 2.49, 34.94], [-1.86, 5.58, 33.38], [-2.94, 2.85, 33.38], [-2.36, 7.16, 33.02], [-3.17, 4.5, 33.02], [-5.86, 3.74, 32.42], [0.33, 7.92, 32.43], [-1.33, 8.18, 32.06], [0.83, 6.34, 32.06], [-4.16, 4.58, 30.51], [-1.64, 7.82, 30.5], [0.83, 6.32, 28.95], [-1.33, 8.14, 28.93], [0.34, 7.91, 28.65], [-5.83, 3.72, 28.56], [-3.18, 4.42, 27.97], [-2.35, 7.13, 27.95], [-2.96, 2.74, 27.55], [-1.9, 5.51, 27.62], [-3.32, 2.28, 26.07], [-10.65, 7.56, 48.38], [-5.55, 9.34, 46.92], [-7.7, 11.26, 46.34], [-6.09, 10.92, 46.33], [-12.32, 6.77, 46.3], [-9.66, 7.54, 45.71], [-8.83, 10.17, 45.79], [-9.41, 5.91, 45.4], [-8.35, 8.58, 45.39], [-0.4, 0.83, 43.83], [-9.63, 5.52, 43.83], [-8.31, 8.62, 42.26], [-9.4, 5.9, 42.27], [-8.81, 10.21, 41.9], [-9.62, 7.54, 41.9], [-12.31, 6.78, 41.31], [-6.13, 10.97, 41.31], [-7.79, 11.22, 40.95], [-5.62, 9.39, 40.95], [-10.63, 7.67, 39.39], [-8.05, 10.86, 39.39], [-5.62, 9.39, 37.82], [-7.79, 11.22, 37.82], [-6.13, 10.97, 37.46], [-12.31, 6.78, 37.46], [-9.62, 7.54, 36.87], [-8.82, 10.21, 36.87], [-9.4, 5.89, 36.51], [-8.31, 8.62, 36.51], [-0.41, 0.82, 34.94], [-9.67, 5.53, 34.94], [-8.31, 8.62, 33.38], [-9.4, 5.9, 33.38], [-8.81, 10.21, 33.02], [-9.62, 7.54, 33.02], [-12.31, 6.78, 32.42], [-6.13, 10.97, 32.43], [-7.79, 11.22, 32.06], [-5.62, 9.39, 32.06], [-10.55, 7.62, 30.53], [-8.0, 10.86, 30.51], [-5.58, 9.45, 28.92], [-7.74, 11.28, 28.97], [-10.39, 4.94, 28.55], [-12.28, 6.84, 28.64], [-9.55, 7.63, 28.0], [-8.83, 10.27, 28.09], [-9.36, 5.98, 27.57], [-8.26, 8.74, 27.62], [-9.57, 5.82, 26.01]], "relaxed_positions_A": [[-8.61, 5.62, 8.34], [-6.46, 10.49, 7.62], [-6.46, 9.14, 9.88], [-8.61, 7.61, 9.98], [-8.61, 12.16, 12.13], [-6.45, 10.63, 12.09], [-6.45, 9.13, 14.25], [-8.61, 7.61, 14.25], [-8.61, 6.09, 16.4], [-6.45, 10.65, 16.4], [-6.45, 9.13, 18.55], [-8.61, 7.61, 18.55], [-8.7, 5.92, 20.55], [-6.54, 10.53, 20.8], [-6.63, 8.91, 22.99], [-8.76, 7.45, 22.64], [-8.34, 5.98, 24.66], [-7.24, 9.72, 25.41], [-4.31, 5.62, 8.34], [-6.46, 4.4, 7.62], [-6.46, 3.06, 9.88], [-4.31, 7.61, 9.98], [-8.61, 6.07, 12.13], [-6.45, 4.55, 12.09], [-2.15, 9.13, 14.25], [-4.3, 7.61, 14.25], [-4.3, 6.09, 16.4], [-6.45, 4.56, 16.4], [-2.15, 9.13, 18.55], [-4.3, 7.61, 18.55], [-4.31, 6.03, 20.64], [-6.49, 4.53, 20.71], [-2.25, 9.0, 22.83], [-4.4, 7.53, 22.75], [-4.22, 5.95, 24.83], [-6.4, 4.33, 25.12], [-8.61, 11.7, 8.34], [2.15, 4.4, 7.62], [2.15, 3.06, 9.88], [-0.0, 1.53, 9.98], [0.0, 6.07, 12.13], [2.15, 4.55, 12.09], [2.15, 3.04, 14.25], [0.0, 1.52, 14.25], [0.0, 0.0, 16.4], [2.15, 4.56, 16.4], [2.15, 3.04, 18.55], [0.0, 1.52, 18.55], [0.03, 0.06, 20.77], [2.18, 4.6, 20.67], [2.1, 3.03, 22.77], [0.05, 1.46, 23.04], [-12.83, 6.12, 25.43], [2.13, 4.94, 24.57], [-0.01, 5.62, 8.34], [-2.15, 4.4, 7.62], [-2.15, 3.06, 9.88], [-0.0, 7.61, 9.98], [-4.3, 6.07, 12.13], [-2.15, 4.55, 12.09], [-2.15, 3.04, 14.25], [0.0, 7.61, 14.25], [0.0, 6.09, 16.4], [-2.15, 4.56, 16.4], [-2.15, 3.04, 18.55], [0.0, 7.61, 18.55], [0.07, 6.15, 20.71], [-2.06, 4.63, 20.74], [-1.91, 3.2, 22.97], [0.13, 7.92, 22.66], [0.34, 6.93, 25.05], [-1.7, 5.17, 25.07], [-5.27, 9.07, 48.4], [-4.47, 4.77, 46.93], [-6.62, 6.69, 46.36], [-5.02, 6.35, 46.35], [-6.94, 8.29, 46.32], [-4.28, 9.06, 45.73], [-7.75, 5.6, 45.8], [-4.03, 7.42, 45.41], [-7.28, 4.01, 45.4], [-7.93, 8.43, 43.84], [-4.25, 7.03, 43.85], [-7.24, 4.05, 42.28], [-4.02, 7.41, 42.28], [-7.74, 5.63, 41.92], [-4.24, 9.06, 41.92], [-6.93, 8.3, 41.33], [-5.05, 6.4, 41.33], [-6.71, 6.65, 40.96], [-4.55, 4.81, 40.97], [-5.24, 9.18, 39.4], [-6.98, 6.29, 39.4], [-4.55, 4.81, 37.84], [-6.71, 6.65, 37.84], [-5.05, 6.4, 37.47], [-6.93, 8.3, 37.47], [-4.24, 9.06, 36.88], [-7.74, 5.64, 36.89], [-4.02, 7.41, 36.52], [-7.24, 4.05, 36.52], [-7.93, 8.42, 34.96], [-4.29, 7.05, 34.96], [-7.24, 4.05, 33.39], [-4.02, 7.41, 33.4], [-7.74, 5.63, 33.03], [-4.24, 9.06, 33.03], [-6.93, 8.3, 32.44], [-5.05, 6.4, 32.44], [-6.71, 6.65, 32.08], [-4.55, 4.81, 32.08], [-5.23, 9.2, 30.51], [-6.99, 6.32, 30.51], [-4.52, 4.81, 28.97], [-6.67, 6.7, 28.96], [-5.0, 6.41, 28.65], [-6.87, 8.35, 28.56], [-4.17, 9.11, 28.02], [-7.7, 5.69, 28.0], [-4.03, 7.44, 27.61], [-7.21, 4.11, 27.69], [-4.45, 7.26, 26.1], [1.19, 6.03, 48.4], [-10.93, 7.81, 46.93], [-0.16, 3.65, 46.36], [1.44, 3.3, 46.35], [-0.49, 5.24, 46.32], [2.17, 6.01, 45.73], [-1.3, 2.56, 45.8], [2.42, 4.38, 45.41], [-0.82, 0.97, 45.4], [-1.48, 5.38, 43.84], [2.2, 3.99, 43.85], [-0.78, 1.01, 42.28], [2.44, 4.37, 42.28], [-1.28, 2.59, 41.92], [2.21, 6.02, 41.92], [-0.48, 5.25, 41.33], [1.41, 3.35, 41.33], [-0.25, 3.61, 40.96], [-11.0, 7.86, 40.97], [1.21, 6.14, 39.4], [-0.52, 3.25, 39.4], [-11.0, 7.86, 37.84], [-0.25, 3.61, 37.84], [1.41, 3.35, 37.47], [-0.48, 5.25, 37.47], [2.21, 6.02, 36.88], [-1.28, 2.59, 36.89], [2.44, 4.37, 36.52], [-0.78, 1.01, 36.52], [-1.48, 5.38, 34.96], [2.17, 4.01, 34.96], [-0.78, 1.01, 33.39], [2.44, 4.37, 33.4], [-1.28, 2.59, 33.03], [2.21, 6.02, 33.03], [-0.48, 5.25, 32.44], [1.41, 3.35, 32.44], [-0.25, 3.61, 32.08], [-11.0, 7.86, 32.08], [1.2, 6.08, 30.52], [-0.58, 3.26, 30.51], [-10.95, 7.89, 29.0], [-0.27, 3.56, 28.94], [1.42, 3.39, 28.72], [-0.47, 5.23, 28.53], [2.21, 6.04, 27.98], [-1.26, 2.57, 27.91], [2.41, 4.37, 27.72], [-0.7, 0.98, 27.51], [2.02, 3.85, 26.22], [-4.19, 4.51, 48.4], [0.91, 6.29, 46.93], [-1.24, 8.21, 46.36], [0.36, 7.87, 46.35], [-5.87, 3.72, 46.32], [-3.2, 4.49, 45.73], [-2.37, 7.12, 45.8], [-2.96, 2.86, 45.41], [-1.9, 5.53, 45.4], [-6.85, 3.86, 43.84], [-3.18, 2.47, 43.85], [-1.86, 5.58, 42.28], [-2.94, 2.85, 42.28], [-2.36, 7.16, 41.92], [-3.17, 4.49, 41.92], [-5.86, 3.73, 41.33], [0.33, 7.92, 41.33], [-1.33, 8.17, 40.96], [0.83, 6.34, 40.97], [-4.17, 4.62, 39.4], [-1.6, 7.81, 39.4], [0.83, 6.34, 37.84], [-1.33, 8.17, 37.84], [0.33, 7.92, 37.47], [-5.85, 3.73, 37.47], [-3.17, 4.49, 36.88], [-2.36, 7.16, 36.89], [-2.94, 2.85, 36.52], [-1.86, 5.58, 36.52], [-6.86, 3.86, 34.96], [-3.21, 2.49, 34.96], [-1.86, 5.58, 33.39], [-2.94, 2.85, 33.4], [-2.36, 7.16, 33.03], [-3.17, 4.49, 33.03], [-5.86, 3.73, 32.44], [0.33, 7.92, 32.44], [-1.33, 8.17, 32.08], [0.83, 6.34, 32.08], [-4.15, 4.58, 30.52], [-1.64, 7.81, 30.51], [0.84, 6.32, 28.96], [-1.33, 8.14, 28.95], [0.34, 7.91, 28.66], [-5.83, 3.72, 28.58], [-3.18, 4.43, 27.97], [-2.35, 7.13, 27.95], [-2.96, 2.75, 27.56], [-1.89, 5.52, 27.64], [-3.32, 2.29, 26.07], [-10.65, 7.55, 48.4], [-5.55, 9.33, 46.93], [-7.7, 11.25, 46.36], [-6.09, 10.91, 46.35], [-12.32, 6.77, 46.32], [-9.66, 7.53, 45.73], [-8.83, 10.17, 45.8], [-9.41, 5.9, 45.41], [-8.35, 8.57, 45.4], [-0.4, 0.82, 43.84], [-9.63, 5.51, 43.85], [-8.31, 8.62, 42.28], [-9.4, 5.89, 42.28], [-8.81, 10.2, 41.92], [-9.62, 7.54, 41.92], [-12.31, 6.78, 41.33], [-6.12, 10.96, 41.33], [-7.78, 11.21, 40.96], [-5.62, 9.38, 40.97], [-10.62, 7.66, 39.4], [-8.05, 10.85, 39.4], [-5.62, 9.38, 37.84], [-7.78, 11.21, 37.84], [-6.12, 10.96, 37.47], [-12.31, 6.78, 37.47], [-9.62, 7.54, 36.88], [-8.81, 10.2, 36.89], [-9.4, 5.89, 36.52], [-8.31, 8.62, 36.52], [-0.4, 0.82, 34.96], [-9.67, 5.53, 34.96], [-8.31, 8.62, 33.39], [-9.4, 5.89, 33.4], [-8.81, 10.2, 33.03], [-9.62, 7.54, 33.03], [-12.31, 6.78, 32.44], [-6.12, 10.96, 32.44], [-7.78, 11.21, 32.08], [-5.62, 9.38, 32.08], [-10.55, 7.62, 30.54], [-8.01, 10.85, 30.52], [-5.58, 9.45, 28.94], [-7.74, 11.29, 28.98], [-10.39, 4.95, 28.56], [-12.29, 6.84, 28.65], [-9.55, 7.64, 28.02], [-8.83, 10.27, 28.09], [-9.37, 5.99, 27.58], [-8.26, 8.74, 27.63], [-9.58, 5.85, 26.01]], "largest_force_eV_per_A": 0.072}, "notes_on_the_results": {"warnings": ["Alone, the slab of Si₂N₂O has states deep in its gap, as a face that isn't fully reconstructed does. Its bare levels, the dipole and the work may therefore be far from a real surface's, and so may the line-up where the crystals hardly bond.", "The joined cell has rearranged, moving an atom of Te in ZnTe by 1.3 Å, and another search could end elsewhere.", "Alone, the slab of Si₂N₂O has rearranged, moving an atom of O by 1.5 Å. Its bare levels are that slab's, and the work is measured against it."]}, "run_times": ["structure search with the learned potential PET-MAD and D3 (272 atoms): 770 s on 16 vCPUs (Intel Xeon).", "r²SCAN+rVV10 potentials and edges of a bulk crystal in our DFT code, 2 runs (2 to 10 atoms): 4 to 12 s each on 16 vCPUs (AMD EPYC).", "HSE06 band edges of a bulk crystal in our DFT code, 2 runs (2 to 10 atoms): 7 to 26 s each on 16 vCPUs (AMD EPYC, Intel Xeon).", "r²SCAN+rVV10 relaxation of a slab in our DFT code, 3 runs (72 to 272 atoms): 29 to 1,062 s each on 16 vCPUs (AMD EPYC, Intel Xeon).", "r²SCAN+rVV10 single point of a slab in our DFT code, 3 runs (72 to 272 atoms): 52 to 364 s each on 16 vCPUs (AMD EPYC)."]}